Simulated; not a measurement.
{"formula": "SrPt2In3", "space_group": "Cmcm", "property": "orbital make-up of the electronic states", "method": {"name": "r²SCAN, with Löwdin's projections of the states", "program": "our DFT code", "known_error": "In our tests on 61 crystals, our DFT code and VASP agreed within 0.05 eV on a centre and 1 point on a share nine times in ten, but another choice of orbitals often changes a share by 10 to 60% of itself, and typically moves a centre by 0.1 eV, or by 0.3 for an early metal's d and 0.7 for a metal's p."}, "notes": ["Our DFT code projects the states on free atoms' orbitals, made orthogonal by Löwdin's method, and our own script averages over energy, so counts and shares are approximate.", "A shell's centre is the mean energy of the middle 80% of its filled states, over all its element's atoms, and its marks are the means around their 10% and 90% points. Its count includes its share of the bonds, so a formally empty shell has one too.", "Energies are from the Fermi level, and states are counted down to −12 eV, or −17 for In 5s and In 5p. A shell may have gaps between its marks, so its centre is a mean and needn't be a level. Weight in a distant band can pull a mark far out, and the centre too.", "Densities of states are of both spins, and are converged to about 5%, except beside narrow peaks and in dips. Those at the Fermi level are averaged over about 0.1 eV, so beside a steep edge they take in its tail.", "The rest of the states lies in shells that aren't named, such as most elements' outer s, or in no orbital, as between the atoms. Most metals' empty p shells aren't projected on, so their neighbours' counts and shares take in part of that weight.", "The empty d shell of Sr is projected on for the shares, and not for the counts.", "The d shell of Sr is wide enough to take in part of the neighbours' states, so its weight at the Fermi level can be too high.", "These states are calculated without spin–orbit coupling, which would split In 5p and Pt 5d."], "values": {"filled_shells": {"Pt 5d": {"electrons_per_atom": 9.1, "centre_eV": -3.45, "lower_mark_eV": -5.1, "upper_mark_eV": -1.9}, "In 5s": {"electrons_per_atom": 1.2, "centre_eV": -6.05, "lower_mark_eV": -9.0, "upper_mark_eV": -1.7}, "In 5p": {"electrons_per_atom": 2.2, "centre_eV": -3.36, "lower_mark_eV": -7.4, "upper_mark_eV": -0.6}}, "states_at_the_fermi_level_per_eV_per_atom": 0.36, "mean_states_per_eV_per_atom_in_ranges_from_the_fermi_level": {"−1.5 to 0 eV": 0.42, "−0.3 to 0 eV": 0.34, "0 to 0.3 eV": 0.32, "0 to 1.5 eV": 0.32}, "shares_at_the_fermi_level_percent": {"In 5p": 47, "Pt 5d": 24, "Sr 4d": 14, "In 5s": 7, "the rest": 8}, "states_at_the_fermi_level_per_eV_per_atom_of_its_element": {"Sr 4d": 0.31, "Pt 5d": 0.26, "In 5s": 0.048, "In 5p": 0.34}}, "structure": {"cell": {"a": 10.38, "b": 8.999, "c": 5.805}, "sites": [["Sr", "4c", 0, 0.1311, 0.25], ["Pt", "8e", 0.2718, 0, 0], ["In", "4c", 0, 0.5093, 0.25], ["In", "8g", 0.1719, 0.7721, 0.25]], "relaxed_in": "r²SCAN", "starting_structure": "a guess, made by putting other elements into a known structure and scaling its cell"}, "ground_state": {"method": "r²SCAN", "program": "our DFT code", "energy_above_hull_meV_per_atom": 105, "magnetic_order": "none"}, "notes_on_the_results": {"notes": ["Within 1.5 eV of the Fermi level the density of states, per eV and atom and averaged over about 0.1 eV, is highest (0.50) at −1.40 eV. Within 1.5 eV of the Fermi level it is lowest (0.24) at +1.05 eV."]}, "run_times": {"this_property": ["Our DFT code, r²SCAN single point with density of states, 2 runs (12 atoms, 6×6×6 k-mesh, 1,200-point k-mesh for the density of states): 40 to 54 s each on 16 vCPUs (AMD EPYC).", "Of these, the runs added for the analysis of the shells (methods run: r²SCAN) used 11 vCPU-minutes.", "Of these, the runs added for the analysis of the Fermi level (methods run: r²SCAN) used 14 vCPU-minutes.", "A calculation may also rest on runs that weren't added for it."]}}